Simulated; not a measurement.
{"reaction": "MoO2F2 + (CH3)3CNH2 → MoO2((CH3)3CNH)F + HF", "what": "Protolysis in the gas: the (CH3)3CNH of (CH3)3CNH2 takes the place of F on Mo, and that leaves with its H.", "about": "One reaction of two uncharged molecules in the gas. The first is a precursor for atomic layer or chemical vapour deposition, a fragment of one or the product of its earlier exchanges, and the other a co-reactant, etchant, by-product or radical that it may meet. Such reactions run where doses overlap, and are only analogues of those on a surface. The reaction was listed by rule, so the same pair may react faster in another way, and its molecules may never have been made. Each is taken as a monomer, though some, such as BH3 and many of Al's, dimerise. Formulas show which atoms are joined, and no multiple bonds.", "method": {"program": "PySCF 2.15.1, in Gaussian basis sets with density fitting. Elements beyond Kr have scalar-relativistic core potentials, and lighter ones no relativity.", "search": "The learned potential OrbMol-v2 searched each molecule's shapes, conformers and spins. It sought the path from random guesses with the bonds half made, and by drawing the free molecules together, and followed each saddle down on both sides. Isomers of one complex are taken to interconvert freely.", "structures": "The lowest few forms of each molecule and the lowest path's saddles were relaxed in ωB97X-D3(BJ), in def2-TZVP with def2-SVP on C and H. So were that path's intermediates, and the reactants' complex and the deepest one where the potential binds them by over 34 kJ/mol, in one whole spin. That functional also gave the harmonic vibrations (by finite differences), the dipoles, the Mayer bond orders and the Hirshfeld charges, whose free atoms are spherical, spin-restricted Hartree–Fock ones.", "energies": "Single points on those structures in def2-TZVPD, with no counterpoise correction. ωB97M-V is the main method, and each molecule has the spin that is lowest in it. Open shells are unrestricted, and so is a singlet saddle, pair's complex or molecule with a partly filled d shell, where ωB97X-D3(BJ) finds that lower. Those states were tested for stability only in that functional, from which the others start. The d⁰ molecules of Cr, Ru and Os were tested too, unless a doubt says otherwise, but are taken as open shells only where all four functionals prefer that by 8 kJ/mol or more, since exact exchange favours it. Other singlet molecules are restricted and untested. r²SCAN has no exact exchange, and usually puts barriers too low. Spin–orbit coupling is left out, but for the levels of free O, OH and halogen atoms, which are from separate first-order PBE0 runs in our DFT code.", "CCSD(T)": "On restricted Hartree–Fock orbitals with a frozen core, in def2-TZVPP, plus MP2's change on going to def2-QZVPP. It isn't extrapolated to a complete basis. Transition metals' outer s and p shells, and the d shells of Ga to Br and In to I, are correlated in these valence bases with no counterpoise correction, which overbinds their saddles and complexes (by up to 26 kJ/mol, or 39%, in a few tests in MP2).", "thermal_terms": "Ideal gases at 1 bar, of rigid rotors with unscaled harmonic vibrations, each in one conformer. The entropy of modes under about 100 cm⁻¹ is damped by Grimme's formula. All the methods share these terms.", "rates": "Transition-state theory from the free reactants over each saddle, with Eckart's tunnelling. That is in series with their meeting, as hard spheres 5 Å across, and with the products' parting, by detailed balance with such a meeting (or for a single product, with its falling apart at kT/h). They're forward rates, in the limit of high pressure, with any complex in a steady state. An error of 10 kJ/mol changes one eightfold at 300 °C. The shared entropies' error can be tenfold too, and isn't in the spread."}, "known_errors": ["Against measurements on small molecules, ωB97M-V missed three of our five marks. Its reaction enthalpies are off by 7 kJ/mol on average (8%) in 27 cases with no transition metal, which passed, and by 20 (24%) in 14 with one, which missed. Its 16 rates of abstraction are off threefold on average, which passed. Its 12 other rates are off twentyfold, and their changes between like cases by 106%, which missed. The worst are its only two of transition metals: Ti(NMe2)4 with NH3 is ten million times too slow, for no known reason, and Fe(CO)4 with H2, which changes spin, 20,000 times too fast. Its 20 activation energies are off by 7 kJ/mol (42%), which missed. In that order CCSD(T), which lacks that Ti case, is off by 6%, 16%, elevenfold, eightfold and 21%. Four more cases have no calculated rate. Nearly all the rates are of silanes and germanes, and none is of Mo, W, Ru, Rh or Ir, nor of an exchange between centres, a silylation, an addition to an oxo or a transfer of O.", "In 47 random cases with a rate, most of them small, a separate search from other random starts gave one over ten times higher in 1 (2%), by 300,000 times, and over ten times lower in 2.", "DFT refines only the potential's lowest saddle for a stage, unless that fails. "], "molecules": {"MoO2F2": {"spin": "singlet", "reacting_bonds": ["Mo–F 1.84 Å, order 0.82"], "charges_e": ["Mo +1.10"], "dipole_D": 0.82, "symmetry_number": 2}, "(CH3)3CNH2": {"spin": "singlet", "reacting_bonds": ["H–N 1.02 Å, order 0.99"], "dipole_D": 1.29, "symmetry_number": 1}, "MoO2((CH3)3CNH)F": {"spin": "singlet", "reacting_bonds": ["Mo–N 1.90 Å, order 1.06"], "charges_e": ["Mo +0.97"], "dipole_D": 4.78, "symmetry_number": 1}, "HF": {"spin": "singlet", "reacting_bonds": ["H–F 0.93 Å, order 0.97"], "dipole_D": 1.9, "symmetry_number": 1}}, "reaction_enthalpy_at_298_K_kJ_mol": {"ωB97M-V": 21.5, "PW6B95-D3(BJ)": 15.6, "PBE0-D3(BJ)": 13.4, "r²SCAN-D4": 25.0, "CCSD(T)": 8.1, "range": "16.9 kJ/mol, 101% of their mean size", "signs": "agree"}, "of_which_zero_point_kJ_mol": -7.8, "reaction_entropy_at_298_K_J_mol_K": -26.8, "ωB97M-V_reaction_free_energy_at_1_bar_kJ_mol": {"100 °C": 32.0, "200 °C": 35.3, "300 °C": 38.5, "400 °C": 41.6}, "paths": [{"whole_spin": "singlet", "tries": 176, "path": "The lowest found. A lower one may exist.", "stages": [{"saddle_between": "the reactants' complex and the products' complex, by descents on the potential, whose saddle is like this one", "imaginary_mode_cm-1": "243i", "enthalpy_over_the_free_reactants_at_298_K_kJ_mol": {"ωB97M-V": 19.3, "PW6B95-D3(BJ)": 18.9, "PBE0-D3(BJ)": 11.3, "r²SCAN-D4": 12.7, "range": "8.0 kJ/mol, 51% of their mean size", "signs": "agree"}, "of_which_zero_point_kJ_mol": -3.1, "entropy_at_298_K_J_mol_K": -180.4, "parting": ["Mo–F 2.44 Å, order 0.28", "H–N 1.42 Å, order 0.28"], "forming": ["Mo–N 2.04 Å, order 0.80", "H–F 1.05 Å, order 0.66"], "charge_on_the_first_reactants_atoms_e": -0.17, "structure_Å": "Mo 0.00 0.00 0.00; F -1.02 1.54 0.14; F -2.25 -0.80 -0.48; O 1.54 0.59 -0.26; O 0.09 -0.86 1.42; C -0.36 0.41 -3.07; H 0.24 1.13 -2.48; H -1.42 0.52 -2.79; H -0.25 0.71 -4.12; C 0.12 -1.03 -2.87; C 1.62 -1.15 -3.13; H 1.96 -2.19 -2.99; H 1.86 -0.86 -4.16; H 2.19 -0.50 -2.45; C -0.66 -1.98 -3.79; H -0.37 -3.02 -3.61; H -0.46 -1.74 -4.84; H -1.75 -1.89 -3.61; N -0.18 -1.41 -1.46; H -1.55 -1.30 -1.08; H 0.21 -2.31 -1.22"}], "lowest_complexes_found": [{"what": "the reactants' complex", "enthalpy_over_the_free_reactants_at_298_K_kJ_mol": {"ωB97M-V": -100.5, "PW6B95-D3(BJ)": -99.8, "PBE0-D3(BJ)": -100.8, "r²SCAN-D4": -100.7, "range": "1.0 kJ/mol, 1% of their mean size", "signs": "agree"}, "entropy_at_298_K_J_mol_K": -175.5, "parting": ["Mo–F 1.90 Å, order 0.72", "H–N 1.02 Å, order 0.95"], "forming": ["Mo–N 2.28 Å, order 0.45", "H–F 2.28 Å, order 0.00"], "charge_on_the_first_reactants_atoms_e": -0.28}]}], "rates": {"°C": [100, 200, 300, 400], "log10_rate_constant_cm3_per_molecule_and_s": {"ωB97M-V": [-18.6, -17.9, -17.5, -17.1], "PW6B95-D3(BJ)": [-18.6, -17.9, -17.4, -17.1], "PBE0-D3(BJ)": [-17.5, -17.1, -16.7, -16.5], "r²SCAN-D4": [-17.7, -17.2, -16.9, -16.6], "range": [1.1, 0.8, 0.8, 0.6]}, "ωB97M-V_log10_chance_per_collision": [-9.1, -8.5, -8.1, -7.8], "ωB97M-V_limited_at_300_°C_by": "a saddle", "ωB97M-V_tunnelling_factor_at_the_highest_saddle": [1.0, 1.0, 1.0, 1.0]}, "run_times": ["search over shapes, conformers and spins, with the learned potential OrbMol-v2, 4 runs (2 to 19 atoms): 12 to 87 s each on 4 vCPUs (AMD EPYC).", "ωB97X-D3(BJ) relaxations and vibrations, and single points in four functionals, in PySCF, 2 runs (5 to 19 atoms): 117 to 1,273 s each on 8 vCPUs (AMD EPYC).", "ωB97X-D3(BJ) relaxations and vibrations, and single points in four functionals, in PySCF, 2 runs (2 to 16 atoms): 10 to 340 s each on 4 vCPUs (AMD EPYC).", "search for a reaction's path, with the learned potential OrbMol-v2, 2 runs (21 atoms): 473 to 492 s each on 16 vCPUs (Intel Xeon).", "ωB97X-D3(BJ) saddle search and vibrations, and single points in four functionals, in PySCF (21 atoms): 1,599 s on 16 vCPUs (AMD EPYC).", "ωB97X-D3(BJ) relaxation of a complex, its vibrations, and single points in four functionals, in PySCF (21 atoms): 2,139 s on 16 vCPUs (AMD EPYC).", "CCSD(T) in a triple-zeta basis, and MP2 in that and a quadruple-zeta one, in PySCF (5 atoms): 209 s on 8 vCPUs (AMD EPYC).", "CCSD(T) in a triple-zeta basis, and MP2 in that and a quadruple-zeta one, in PySCF (16 atoms): 439 s on 16 vCPUs (AMD EPYC).", "CCSD(T) in a triple-zeta basis, and MP2 in that and a quadruple-zeta one, in PySCF (19 atoms): 5,673 s on 32 vCPUs (AMD EPYC).", "CCSD(T) in a triple-zeta basis, and MP2 in that and a quadruple-zeta one, in PySCF (2 atoms): 4 s on 4 vCPUs (AMD EPYC)."]}